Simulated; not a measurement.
{"material": "amorphous Si₆₃La₂₇Sc₁₀ oxynitride with 20% N", "family": "silicate, aluminate and oxynitride glasses", "design": {"Al": 0, "Mg": 0, "Sr": 0, "La": 27, "Y": 0, "Sc": 10, "Ta": 0, "Ti": 0, "nitrogen": 20}, "nominal_atomic_percent": {"Si": 23.77, "La": 10.19, "Sc": 3.77, "O": 49.81, "N": 12.45}, "method": "One small cell of this glass, which a learned potential quenched from the melt. r²SCAN in the DFT code relaxed the atoms without spin, in a cell whose volume the potential had set, and HSE06 was run on the result. A gap lies between a cell's highest filled and lowest empty levels at Γ, so tail and defect states count. The formation energy is from the elements' crystals and O₂ and N₂ molecules, with no correction. The quench is many orders of magnitude faster than any real melt's, and the glass has no hydrogen or pores, so a deposited film may be denser or lighter. This composition may crystallise, unmix or lose nitrogen when it is really melted.", "check_against_measurements": "None of these values has been checked against measurements.", "atoms_in_the_cell": {"La": 7, "N": 10, "O": 38, "Sc": 3, "Si": 19}, "shows_crystalline_order": false, "formation_energy_ev_per_atom": -2.795, "r2scan_gap_ev": 3.708, "hse06_gap_ev": 4.808, "relaxation": {"converged": true, "steps": 8, "energy_change_ev": -0.108, "largest_force_left_ev_per_angstrom": 0.047}, "structure_from_the_learned_potential": {"cubic_cell_side_angstrom": 10.188, "positions_angstrom": {"La": [[6.514, 2.106, 6.695], [5.251, 2.695, 0.431], [1.283, 0.227, 4.882], [7.662, 5.776, 0.947], [3.356, 4.414, 5.589], [6.051, 5.692, 7.818], [1.057, 0.162, 8.898]], "N": [[2.154, 3.301, 7.294], [3.75, 2.735, 2.432], [9.918, 4.252, 6.462], [9.453, 5.671, 4.132], [4.872, 0.267, 6.763], [7.391, 0.767, 4.848], [5.832, 8.616, 4.875], [3.412, 1.28, 8.974], [8.705, 8.351, 4.826], [8.757, 3.455, 0.872]], "O": [[8.69, 4.946, 8.854], [10.12, 2.807, 8.726], [4.42, 6.837, 3.195], [3.208, 3.755, 9.764], [0.955, 2.595, 2.011], [3.567, 6.162, 7.743], [1.726, 6.344, 5.265], [5.062, 2.928, 4.9], [8.41, 3.182, 4.179], [0.296, 1.384, 6.679], [5.572, 8.024, 1.244], [8.696, 7.602, 2.224], [8.837, 1.256, 2.578], [3.078, 8.875, 5.424], [6.283, 2.048, 2.769], [6.036, 4.727, 10.148], [6.891, 7.336, 9.345], [4.316, 0.532, 4.046], [0.435, 8.71, 6.878], [1.987, 2.333, 4.432], [2.93, 8.996, 8.215], [3.046, 8.707, 1.91], [7.534, 9.588, 0.459], [9.945, 0.945, 0.428], [5.1, 6.077, 5.582], [7.421, 2.549, 8.812], [8.821, 6.744, 7.07], [1.177, 6.967, 2.668], [4.759, 3.432, 7.711], [0.685, 8.598, 0.508], [7.857, 9.242, 6.9], [0.892, 6.132, 8.256], [7.367, 4.535, 6.109], [6.968, 6.448, 3.693], [0.69, 9.529, 2.857], [3.452, 6.47, 0.684], [5.293, 9.593, 9.319], [1.875, 4.617, 3.379]], "Sc": [[9.175, 9.515, 1.493], [2.301, 7.516, 6.875], [2.595, 5.598, 9.368]], "Si": [[4.157, 10.112, 8.255], [7.697, 1.817, 3.626], [4.773, 2.044, 3.577], [7.336, 9.369, 5.282], [9.691, 2.193, 1.453], [2.175, 3.028, 2.966], [4.116, 7.477, 1.723], [0.988, 5.905, 3.88], [9.718, 5.512, 7.66], [9.114, 8.243, 6.507], [3.332, 2.858, 8.379], [8.508, 7.06, 3.742], [6.349, 8.663, 10.114], [1.447, 8.401, 1.94], [8.705, 3.327, 9.386], [0.544, 2.909, 7.176], [4.513, 9.674, 5.32], [8.716, 4.431, 5.203], [5.554, 7.001, 4.359]]}}, "structure_relaxed_by_dft": {"cubic_cell_side_angstrom": 10.188, "positions_angstrom": {"La": [[6.524, 2.1, 6.704], [5.272, 2.705, 0.439], [1.336, 0.224, 4.877], [7.652, 5.794, 0.958], [3.369, 4.406, 5.573], [6.029, 5.7, 7.828], [1.069, 0.181, 8.898]], "N": [[2.162, 3.324, 7.304], [3.759, 2.757, 2.461], [9.896, 4.234, 6.472], [9.443, 5.655, 4.126], [4.876, 0.263, 6.732], [7.428, 0.735, 4.854], [5.851, 8.59, 4.877], [3.441, 1.279, 8.963], [8.696, 8.303, 4.842], [8.768, 3.473, 0.861]], "O": [[8.677, 4.943, 8.844], [10.127, 2.804, 8.723], [4.415, 6.835, 3.174], [3.232, 3.755, 9.758], [0.971, 2.625, 1.984], [3.577, 6.188, 7.754], [1.693, 6.338, 5.283], [5.07, 2.882, 4.933], [8.372, 3.165, 4.243], [0.338, 1.373, 6.684], [5.546, 8.037, 1.229], [8.684, 7.624, 2.225], [8.854, 1.294, 2.584], [3.108, 8.834, 5.4], [6.288, 2.039, 2.785], [6.0, 4.752, 10.186], [6.906, 7.328, 9.363], [4.31, 0.517, 4.035], [0.449, 8.719, 6.874], [1.975, 2.343, 4.43], [2.91, 9.018, 8.161], [3.017, 8.708, 1.911], [7.514, 9.598, 0.451], [9.943, 0.959, 0.438], [5.072, 6.085, 5.568], [7.408, 2.566, 8.822], [8.856, 6.744, 7.083], [1.159, 6.974, 2.689], [4.77, 3.437, 7.706], [0.653, 8.591, 0.528], [7.879, 9.235, 6.907], [0.9, 6.095, 8.292], [7.348, 4.622, 6.095], [6.961, 6.434, 3.66], [0.667, 9.533, 2.865], [3.409, 6.486, 0.677], [5.291, 9.542, 9.259], [1.871, 4.624, 3.395]], "Sc": [[9.154, 9.536, 1.498], [2.322, 7.528, 6.858], [2.6, 5.578, 9.357]], "Si": [[4.159, 10.108, 8.22], [7.702, 1.8, 3.64], [4.778, 2.037, 3.594], [7.35, 9.337, 5.284], [9.7, 2.217, 1.443], [2.176, 3.038, 2.973], [4.094, 7.487, 1.709], [0.982, 5.906, 3.893], [9.729, 5.502, 7.673], [9.134, 8.234, 6.515], [3.344, 2.86, 8.37], [8.504, 7.047, 3.724], [6.337, 8.659, 10.103], [1.42, 8.41, 1.958], [8.705, 3.326, 9.376], [0.562, 2.906, 7.168], [4.532, 9.655, 5.3], [8.696, 4.444, 5.222], [5.55, 6.983, 4.338]]}}, "run_times": ["a learned potential's quench at 7 K/ps in LAMMPS, 4 melts to a run, 4 runs (400 to 403 atoms): 2,684 to 2,758 s each on 4 vCPUs (Intel Xeon).", "a learned potential's quench of 6 small cells in LAMMPS (82 atoms): 300 s on 4 vCPUs (AMD EPYC).", "r²SCAN relaxation, 6 runs (77 to 82 atoms): 40 to 132 s each on 16 vCPUs (AMD EPYC, Intel Xeon).", "r²SCAN single point, 6 runs (77 to 82 atoms): 7 to 20 s each on 16 vCPUs (AMD EPYC, Intel Xeon).", "HSE06 single point, 6 runs (77 to 82 atoms): 17 to 31 s each on 16 vCPUs (AMD EPYC, Intel Xeon)."]}